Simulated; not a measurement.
{"subject": "Diffusion of F along the Σ5 (210)[001] symmetric tilt boundary of Mo (bcc)", "series": ["Solutes and the host's own atoms diffusing along the Σ5 (210)[001] symmetric tilt boundary of Mo (bcc), in which the moving element changes", "Diffusion of F along grain boundaries of Mo (bcc), in which the boundary changes", "Diffusion of F along the Σ5 (210)[001] symmetric tilt boundary of metals, in which the host changes"], "method": "Plane-wave PAW r²SCAN, at a cutoff of 570 eV, with no spin–orbit coupling, zero-point energy, tunnelling or entropy. The periodic cell has 146 sites and one defect, 7.0 Å from its images. Its size is fixed, as are the atoms at its second boundary, 13.1 Å away. The perfect crystal's cell has 128 sites, and meshes that are about as dense. A learned potential proposed the defect's forms and the hops between them, some of several atoms at once, within about 4.5 Å of the boundary. An optimiser of ours then relaxed on r²SCAN's forces the forms that might be lowest, and the forms and saddles of the lowest routes, aiming at 0.03 eV/Å, on 4 k-points and with a Gaussian smearing of 0.25 eV. Those runs had no spin. Hops in which atoms pass from site to site in a ring round the cell were left out. Each relaxed hop was traced from end to end, in steps that move no atom by more than about 1 Å, so a short one may have no points but its ends and its top. No frequencies were calculated. Each energy is a single point on 24 k-points, with a search for lower electronic states, extrapolated from a smearing of 0.15 eV. There the program solves a few k-points and interpolates to the rest, and the search's trials take a coarser mesh. The other methods are such single points on r²SCAN's deciding structures, on 24 k-points, scaled to their own volume of Mo: PBEsol (510 eV, lengths × 0.9932) and RPBE (510 eV, lengths × 1.008). Lengths, charges and moments are r²SCAN's. A route is a chain of hops that carries F on without end, at least partly along the named direction, and its migration barrier is its highest point over that defect's lowest form. A guest and its vacancy or extra atom travel together, within about half the cell's width, so routes on which they part are left out. Each activation energy counts from the lowest state in its own cell, so where the boundary binds the mover it can have a higher one than the crystal and still carry more. An activation energy adds the cost of forming that defect from the lowest state of F in the same cell, with the host's atoms taken from or given to the perfect crystal.", "known_errors": "In random cases without a gap, a second search, twice as hard and on another potential, changed the easiest direction's value by 0.03 eV on average (2% of the mean value), and by over 0.1 eV in 4 of 32, and the other direction's by 0.02 eV on average (1% of the mean value), and by over 0.1 eV in 3 of 32. In tests, mostly of metals' grain boundaries, a new search in a cell of about twice the area changed the easiest direction's value by 0.15 eV on average (8% of the mean value), and by over 0.1 eV in 7 of 12, and the other direction's by 0.13 eV on average (6% of the mean value), and by over 0.1 eV in 3 of 11. One ordered boundary or interface at 0 K isn't a real one, which is more disordered and has many routes.", "lab_check": "This sort missed its lab check, of activation energies in metals. Differences between guests in one metal were off by 0.41 eV, or 148% of their measured size. Differences between metals' self-diffusion were off by 0.50 eV, or 54% of their measured size. Most guests' measurements are of the triple product, which includes segregation, and were compared with the route's top over the guest in the perfect crystal. The median of three of our higher-energy boundaries stood for a polycrystal. Each was taken in its easiest direction, though a real polycrystal needs the harder ones too.", "clean_boundary": {"method": "r²SCAN", "crystal": "bcc", "sigma": 5, "disorientation_deg": 36.87, "energy_J_m2": 2.16, "excess_volume_A": 0.24, "work_of_separation_J_m2": 4.6, "roomiest_hole_radius_A": 2.07, "roomiest_hole_radius_in_the_bulk_A": 1.76, "repeat_in_coincidence_cells": 4, "found_by": "A search of 8,089 trials on interatomic potentials, ranked by the learned PET-MAD, varied the grains' slide, the boundary's number of atoms and its repeat, at the crystal's composition. r²SCAN relaxed the lowest candidates, and this is the lowest of those that ended soundly, or the simplest that ties with it. Another form lies within 3% of its energy."}, "in_the_perfect_crystal": [{"defect": "F on a site", "searched": {"PET-MAD": {"starts": 5, "forms": 1}, "r²SCAN": {"forms": 1}}, "forms": [{"form": "A", "F": {"neighbours_A": {"Mo": [2.16, 2.32, 2.32, 2.33, 2.33]}, "next_atom_beyond_those_A": 3.35, "Voronoi_volume_A3": 14.7, "from_the_nearest_Mo_site_A": 1.08, "Bader_charge_e": -0.79}, "over_the_lowest_form_eV": {"r²SCAN": 0.0}}], "lowest_form_over_the_lowest_state_of_F_here_eV": {"r²SCAN": 0.0, "PBEsol": 0.0, "RPBE": 0.0}}, {"defect": "F in place of Mo, with one Mo vacancy", "not_calculated": "The learned potential put this defect's forms, and any routes that it found, over 1 eV above another's."}, {"defect": "F as an interstitial", "searched": {"PET-MAD": {"starts": 18, "forms": 1, "paths": 12}, "r²SCAN": {"forms": 1, "paths": 4}}, "forms": [{"form": "A", "F": {"neighbours_A": {"Mo": [2.03, 2.03, 2.03, 2.04]}, "next_atom_beyond_those_A": 2.9, "Voronoi_volume_A3": 11.0, "Bader_charge_e": -0.82}, "over_the_lowest_form_eV": {"r²SCAN": 0.0}}], "lowest_form_over_the_lowest_state_of_F_here_eV": {"r²SCAN": 0.35, "PBEsol": 0.41, "RPBE": 0.51}, "main_hops": [{"hop": 1, "between_forms": ["A", "A"], "atoms_that_move_A": [["F", 1.58]], "F_at_the_top": {"neighbours_A": {"Mo": [1.99, 1.99, 2.07, 2.35, 2.36]}, "next_atom_beyond_those_A": 2.78, "Voronoi_volume_A3": 11.0, "Bader_charge_e": -0.83}, "top_over_its_two_ends_eV": {"r²SCAN": [0.22, 0.22]}, "top_over_the_lowest_form_eV": {"r²SCAN": 0.22}}], "lowest_route_in_any_direction": {"hops_in_a_repeat": 2, "repeat_A": 3.15, "highest_hop": 1, "migration_barrier_eV": {"r²SCAN": 0.22, "PBEsol": 0.24, "RPBE": 0.21}}}], "at_the_boundary": [{"defect": "F on a site", "searched": {"PET-MAD": {"starts": 43, "forms": 28}, "r²SCAN": {"forms": 3}}, "forms": [{"form": "A", "F": {"height_A": 0.27, "neighbours_A": {"Mo": [2.24, 2.26, 2.3, 2.42, 2.67, 2.74]}, "next_atom_beyond_those_A": 3.24, "Voronoi_volume_A3": 14.7, "from_the_nearest_Mo_site_A": 0.71, "Bader_charge_e": -0.82}, "over_the_lowest_form_eV": {"r²SCAN": 0.0}}, {"form": "B", "F": {"height_A": 0.29, "neighbours_A": {"Mo": [2.24, 2.25, 2.33, 2.4, 2.69, 2.74]}, "next_atom_beyond_those_A": 3.23, "Voronoi_volume_A3": 14.7, "from_the_nearest_Mo_site_A": 0.77, "Bader_charge_e": -0.82}, "over_the_lowest_form_eV": {"r²SCAN": 0.06}}], "lowest_form_over_the_lowest_state_of_F_here_eV": {"r²SCAN": 0.0, "PBEsol": 0.0, "RPBE": 0.0}}, {"defect": "F in place of Mo, with one Mo vacancy", "not_calculated": "The learned potential put this defect's forms, and any routes that it found, over 1 eV above another's."}, {"defect": "F as an interstitial", "searched": {"PET-MAD": {"starts": 224, "forms": 102, "paths": 426}, "r²SCAN": {"forms": 24, "paths": 15, "further_tops_looked_at": 27}}, "forms": [{"form": "A", "F": {"height_A": 0.51, "neighbours_A": {"Mo": [2.17, 2.22, 2.23, 2.24, 2.38]}, "next_atom_beyond_those_A": 3.08, "Voronoi_volume_A3": 13.3, "Bader_charge_e": -0.82}, "over_the_lowest_form_eV": {"r²SCAN": 0.0}}, {"form": "B", "F": {"height_A": 0.51, "neighbours_A": {"Mo": [2.17, 2.21, 2.24, 2.24, 2.38]}, "next_atom_beyond_those_A": 3.08, "Voronoi_volume_A3": 13.3, "Bader_charge_e": -0.82}, "over_the_lowest_form_eV": {"r²SCAN": 0.02}}, {"form": "C", "F": {"height_A": 0.52, "neighbours_A": {"Mo": [2.17, 2.2, 2.24, 2.25, 2.38]}, "next_atom_beyond_those_A": 3.08, "Voronoi_volume_A3": 13.3, "Bader_charge_e": -0.82}, "host_atoms_well_off_their_sites": 2, "over_the_lowest_form_eV": {"r²SCAN": 0.06}}, {"form": "D", "F": {"height_A": 0.41, "neighbours_A": {"Mo": [2.15, 2.16, 2.17, 2.18]}, "next_atom_beyond_those_A": 2.86, "Voronoi_volume_A3": 13.2, "Bader_charge_e": -0.82}, "over_the_lowest_form_eV": {"r²SCAN": 0.14}}, {"form": "E", "F": {"height_A": 0.45, "neighbours_A": {"Mo": [2.13, 2.16, 2.17, 2.18]}, "next_atom_beyond_those_A": 2.95, "Voronoi_volume_A3": 13.1, "Bader_charge_e": -0.82}, "over_the_lowest_form_eV": {"r²SCAN": 0.2}}, {"form": "F", "F": {"height_A": 0.44, "neighbours_A": {"Mo": [2.12, 2.16, 2.17, 2.18]}, "next_atom_beyond_those_A": 3.0, "Voronoi_volume_A3": 13.0, "Bader_charge_e": -0.82}, "over_the_lowest_form_eV": {"r²SCAN": 0.25}}, {"form": "G", "F": {"height_A": 0.87, "neighbours_A": {"Mo": [2.1, 2.14, 2.15, 2.3, 2.3]}, "next_atom_beyond_those_A": 3.29, "Voronoi_volume_A3": 13.1, "Bader_charge_e": -0.82}, "host_atoms_well_off_their_sites": 1, "over_the_lowest_form_eV": {"r²SCAN": 0.31}}, {"form": "H", "F": {"height_A": 1.45, "neighbours_A": {"Mo": [2.15, 2.2, 2.21, 2.26, 2.26]}, "next_atom_beyond_those_A": 2.63, "Voronoi_volume_A3": 11.2, "Bader_charge_e": -0.82}, "over_the_lowest_form_eV": {"r²SCAN": 1.08}}, {"form": "I", "F": {"height_A": 0.73, "neighbours_A": {"Mo": [2.17, 2.19, 2.19, 2.23, 2.24, 2.4]}, "next_atom_beyond_those_A": 2.85, "Voronoi_volume_A3": 11.0, "Bader_charge_e": -0.83}, "over_the_lowest_form_eV": {"r²SCAN": 1.23}}, {"form": "J", "F": {"height_A": 0.01, "neighbours_A": {"Mo": [2.07, 2.07, 2.11, 2.11]}, "next_atom_beyond_those_A": 2.94, "Voronoi_volume_A3": 12.1, "Bader_charge_e": -0.82}, "over_the_lowest_form_eV": {"r²SCAN": 1.42}}, {"form": "K", "F": {"height_A": 0.15, "neighbours_A": {"Mo": [2.12, 2.18, 2.19, 2.31, 2.64]}, "next_atom_beyond_those_A": 3.04, "Voronoi_volume_A3": 13.4, "Bader_charge_e": -0.81}, "host_atoms_well_off_their_sites": 1, "over_the_lowest_form_eV": {"r²SCAN": 1.57}}], "lowest_form_over_the_lowest_state_of_F_here_eV": {"r²SCAN": 0.01, "PBEsol": 0.06, "RPBE": 0.13}, "main_hops": [{"hop": 1, "between_forms": ["A", "G"], "atoms_that_move_A": [["F", 1.89]], "F_at_the_top": {"height_A": 0.45, "neighbours_A": {"Mo": [2.05, 2.08, 2.27, 2.33, 2.66]}, "next_atom_beyond_those_A": 3.12, "Voronoi_volume_A3": 13.5, "Bader_charge_e": -0.82}, "top_over_its_two_ends_eV": {"r²SCAN": [0.47, 0.16]}, "top_over_the_lowest_form_eV": {"r²SCAN": 0.47}}, {"hop": 2, "between_forms": ["G", "C"], "atoms_that_move_A": [["F", 1.85]], "F_at_the_top": {"height_A": 0.45, "neighbours_A": {"Mo": [2.05, 2.07, 2.26, 2.39, 2.62]}, "next_atom_beyond_those_A": 3.08, "Voronoi_volume_A3": 13.5, "Bader_charge_e": -0.82}, "top_over_its_two_ends_eV": {"r²SCAN": [0.17, 0.42]}, "top_over_the_lowest_form_eV": {"r²SCAN": 0.48}}, {"hop": 3, "between_forms": ["A", "F"], "atoms_that_move_A": [["F", 2.13]], "F_at_the_top": {"height_A": 0.16, "neighbours_A": {"Mo": [2.08, 2.08, 2.24, 2.43]}, "next_atom_beyond_those_A": 2.68, "Voronoi_volume_A3": 13.5, "Bader_charge_e": -0.82}, "top_over_its_two_ends_eV": {"r²SCAN": [0.52, 0.27]}, "top_over_the_lowest_form_eV": {"r²SCAN": 0.52}}, {"hop": 4, "between_forms": ["D", "B"], "atoms_that_move_A": [["F", 2.06]], "F_at_the_top": {"height_A": 0.16, "neighbours_A": {"Mo": [2.08, 2.09, 2.25, 2.42, 2.66]}, "next_atom_beyond_those_A": 2.93, "Voronoi_volume_A3": 13.5, "Bader_charge_e": -0.82}, "top_over_its_two_ends_eV": {"r²SCAN": [0.42, 0.53]}, "top_over_the_lowest_form_eV": {"r²SCAN": 0.55}}, {"hop": 5, "between_forms": ["H", "J"], "atoms_that_move_A": [["F", 1.72], ["Mo", 1.01], ["Mo", 0.92], ["Mo", 0.86], ["Mo", 0.83]], "F_at_the_top": {"height_A": 0.41, "neighbours_A": {"Mo": [2.08, 2.12, 2.12, 2.14]}, "next_atom_beyond_those_A": 2.64, "Voronoi_volume_A3": 11.7, "Bader_charge_e": -0.82}, "top_over_its_two_ends_eV": {"r²SCAN": [0.47, 0.13]}, "top_over_the_lowest_form_eV": {"r²SCAN": 1.55}}, {"hop": 6, "between_forms": ["K", "J"], "atoms_that_move_A": [["F", 1.47], ["Mo", 0.94]], "F_at_the_top": {"height_A": 0.04, "neighbours_A": {"Mo": [2.13, 2.13, 2.2]}, "next_atom_beyond_those_A": 2.61, "Voronoi_volume_A3": 13.6, "Bader_charge_e": -0.81}, "top_over_its_two_ends_eV": {"r²SCAN": [0.02, 0.18]}, "top_over_the_lowest_form_eV": {"r²SCAN": 1.6}}, {"hop": 7, "between_forms": ["K", "I"], "atoms_that_move_A": [["F", 1.18], ["Mo", 1.09]], "F_at_the_top": {"height_A": 0.17, "neighbours_A": {"Mo": [2.08, 2.1, 2.17, 2.19]}, "next_atom_beyond_those_A": 2.71, "Voronoi_volume_A3": 12.7, "Bader_charge_e": -0.81}, "top_over_its_two_ends_eV": {"r²SCAN": [0.13, 0.47]}, "top_over_the_lowest_form_eV": {"r²SCAN": 1.7}}, {"hop": 8, "between_forms": ["E", "I"], "atoms_that_move_A": [["F", 3.34]], "F_at_the_top": {"height_A": 1.04, "neighbours_A": {"Mo": [2.0, 2.0, 2.17, 2.17]}, "next_atom_beyond_those_A": 2.74, "Voronoi_volume_A3": 11.7, "Bader_charge_e": -0.82}, "top_over_its_two_ends_eV": {"r²SCAN": [1.59, 0.55]}, "top_over_the_lowest_form_eV": {"r²SCAN": 1.78}}], "lowest_route_along_[001]": {"hops_in_a_repeat": 10, "repeat_A": {"[001]": 12.6, "[1-20]": 0.0}, "highest_hop": 4, "migration_barrier_eV": {"r²SCAN": 0.55, "PBEsol": 0.47, "RPBE": 0.43}}, "lowest_route_along_[1-20]": {"hops_in_a_repeat": 7, "repeat_A": {"[001]": 0.0, "[1-20]": 7.04}, "highest_hop": 8, "migration_barrier_eV": {"r²SCAN": 1.78, "PBEsol": 1.73, "RPBE": 1.67}}}], "result": {"in the perfect crystal": {"carried_in_r²SCAN_by": "F as an interstitial", "activation_energy_eV": {"r²SCAN": 0.57, "PBEsol": 0.65, "RPBE": 0.71}}, "along [001]": {"carried_in_r²SCAN_by": "F as an interstitial", "activation_energy_eV": {"r²SCAN": 0.56, "PBEsol": 0.53, "RPBE": 0.56}}, "along [1-20]": {"carried_in_r²SCAN_by": "F as an interstitial", "activation_energy_eV": {"r²SCAN": 1.79, "PBEsol": 1.79, "RPBE": 1.8}}, "segregation_energy_eV_negative_if_bound": {"r²SCAN": -2.68, "PBEsol": -2.52, "RPBE": -2.46}, "easiest_top_over_the_lowest_state_in_the_perfect_crystal_eV": {"r²SCAN": -2.12, "PBEsol": -1.99, "RPBE": -1.9}, "easiest_direction_less_the_perfect_crystal_eV": {"r²SCAN": -0.01, "PBEsol": -0.12, "RPBE": -0.15}, "agreement": "In PBEsol and RPBE the activation energy is lower along the boundary. In r²SCAN the difference is within 0.05 eV of zero. They span 0.14 eV, or 93% of the largest.", "with_the_segregation_energy_counted": {"about": "That difference plus the segregation energy is the change in the activation energy of the flux of F, while it's dilute and in equilibrium with the perfect crystal. A strongly bound one soon fills its sites, and then gains less.", "easiest_direction_less_the_perfect_crystal_eV": {"r²SCAN": -2.69, "PBEsol": -2.64, "RPBE": -2.61}, "agreement": "The methods agree on the sign. In r²SCAN, PBEsol and RPBE that flux has a lower activation energy along the boundary. They span 0.08 eV, or 3% of the largest."}, "log10_rates": {"about": "The common logarithm of (kT/h) exp(−E/kT), per second, with that activation energy as E. The prefactor is assumed, and entropies and correlation are left out, so it may be off by a few powers of ten.", "at_100_C": {"easiest direction": {"r²SCAN": 5.3, "PBEsol": 5.7, "RPBE": 5.3, "spread": 0.4}, "perfect crystal": {"r²SCAN": 5.2, "PBEsol": 4.1, "RPBE": 3.3, "spread": 1.9}}, "at_400_C": {"easiest direction": {"r²SCAN": 9.0, "PBEsol": 9.2, "RPBE": 9.0, "spread": 0.2}, "perfect crystal": {"r²SCAN": 8.9, "PBEsol": 8.3, "RPBE": 7.8, "spread": 1.1}}}}, "structures": {"of": "F as an interstitial, at the boundary, relaxed in r²SCAN", "cell_A": [[12.6031, 0.0, 0.0], [0.0, 7.0453, 0.0], [0.0, 0.0, 26.1918]], "boundary_at_z_A": 13.1, "symbols": "Mo Mo Mo Mo Mo Mo Mo Mo Mo Mo Mo Mo Mo Mo Mo Mo Mo Mo Mo Mo Mo Mo Mo Mo Mo Mo Mo Mo Mo Mo Mo Mo Mo Mo Mo Mo Mo Mo Mo Mo Mo Mo Mo Mo Mo Mo Mo Mo Mo Mo Mo Mo Mo Mo Mo Mo Mo Mo Mo Mo Mo Mo Mo Mo Mo Mo Mo Mo Mo Mo Mo Mo Mo Mo Mo Mo Mo Mo Mo Mo Mo Mo Mo Mo Mo Mo Mo Mo Mo Mo Mo Mo Mo Mo Mo Mo Mo Mo Mo Mo Mo Mo Mo Mo Mo Mo Mo Mo Mo Mo Mo Mo Mo Mo Mo Mo Mo Mo Mo Mo Mo Mo Mo Mo Mo Mo Mo Mo Mo Mo Mo Mo Mo Mo Mo Mo Mo Mo Mo Mo Mo Mo Mo Mo Mo Mo F", "lowest_form_A": [[9.45, 1.68, 0.0], [4.4, 1.76, 0.13], [6.96, 1.77, 0.29], [11.81, 4.15, 1.01], [2.4, 4.18, 1.03], [8.64, 4.18, 1.04], [5.54, 4.22, 1.05], [0.78, 6.44, 1.41], [10.29, 6.4, 1.43], [3.93, 6.38, 1.48], [7.13, 6.35, 1.51], [11.78, 6.35, 24.68], [2.38, 6.38, 24.72], [8.61, 6.4, 24.76], [5.52, 6.44, 24.79], [0.76, 4.22, 25.15], [10.26, 4.18, 25.15], [3.9, 4.18, 25.16], [7.09, 4.15, 25.18], [11.94, 1.77, 25.9], [1.9, 1.76, 26.06], [11.82, 1.42, 2.27], [2.43, 1.41, 2.37], [8.66, 1.4, 2.45], [5.53, 1.39, 2.48], [0.82, 3.53, 3.02], [10.24, 3.53, 3.04], [3.98, 3.54, 3.07], [7.09, 3.54, 3.08], [11.84, 5.67, 3.65], [2.38, 5.67, 3.69], [8.68, 5.66, 3.71], [5.53, 5.66, 3.74], [0.8, 0.7, 4.39], [10.26, 0.7, 4.41], [3.95, 0.71, 4.44], [7.1, 0.71, 4.46], [11.83, 2.84, 5.1], [2.38, 2.85, 5.13], [8.68, 2.85, 5.16], [5.52, 2.85, 5.18], [0.8, 4.95, 5.8], [10.26, 4.95, 5.81], [3.95, 4.96, 5.84], [7.1, 4.96, 5.85], [11.83, 7.06, 6.49], [2.38, 0.02, 6.52], [8.68, 7.06, 6.54], [5.52, 0.02, 6.58], [0.8, 2.12, 7.21], [10.25, 2.12, 7.22], [3.95, 2.13, 7.26], [7.1, 2.13, 7.27], [11.83, 4.23, 7.87], [2.37, 4.24, 7.92], [8.68, 4.24, 7.94], [5.52, 4.24, 7.97], [0.8, 6.37, 8.62], [10.25, 6.37, 8.62], [3.96, 6.37, 8.67], [7.09, 6.37, 8.68], [11.82, 1.42, 9.33], [2.36, 1.41, 9.34], [8.68, 1.41, 9.35], [5.52, 1.41, 9.4], [0.78, 3.54, 9.99], [10.27, 3.54, 10.0], [3.93, 3.56, 10.04], [7.11, 3.56, 10.05], [11.82, 5.67, 10.58], [2.33, 5.67, 10.7], [8.72, 5.67, 10.72], [5.52, 5.62, 10.77], [0.76, 0.71, 11.59], [10.28, 0.7, 11.61], [3.75, 0.72, 11.54], [7.3, 0.72, 11.55], [11.82, 2.86, 12.05], [2.31, 2.85, 12.02], [8.73, 2.85, 12.03], [5.52, 2.91, 12.03], [0.52, 5.32, 12.86], [10.58, 5.31, 12.9], [2.95, 5.22, 13.19], [8.13, 5.22, 13.22], [5.53, 4.98, 13.55], [0.81, 2.9, 14.12], [10.21, 2.88, 14.13], [3.96, 2.76, 14.15], [7.07, 2.76, 14.15], [11.82, 0.61, 14.5], [2.32, 0.63, 14.54], [8.7, 0.64, 14.56], [5.51, 0.7, 14.82], [0.82, 5.63, 15.42], [10.19, 5.64, 15.45], [3.94, 5.64, 15.58], [7.08, 5.64, 15.58], [11.81, 3.52, 16.12], [2.38, 3.5, 16.15], [8.63, 3.5, 16.17], [5.51, 3.5, 16.23], [0.78, 1.38, 16.77], [10.23, 1.38, 16.79], [3.94, 1.38, 16.86], [7.08, 1.38, 16.86], [11.81, 6.35, 17.5], [2.34, 6.34, 17.54], [8.67, 6.34, 17.56], [5.51, 6.32, 17.61], [0.78, 4.21, 18.22], [10.24, 4.21, 18.24], [3.93, 4.2, 18.29], [7.08, 4.2, 18.31], [11.8, 2.11, 18.91], [2.34, 2.1, 18.94], [8.66, 2.1, 18.96], [5.5, 2.09, 18.99], [0.77, -0.0, 19.62], [10.23, 7.04, 19.63], [3.92, -0.01, 19.68], [7.08, 7.04, 19.7], [11.8, 4.93, 20.33], [2.35, 4.94, 20.36], [8.66, 4.93, 20.38], [5.5, 4.92, 20.41], [0.77, 2.83, 21.0], [10.23, 2.83, 21.02], [3.92, 2.83, 21.07], [7.08, 2.82, 21.1], [11.8, 0.69, 21.73], [2.35, 0.69, 21.76], [8.64, 0.69, 21.78], [5.5, 0.69, 21.8], [0.77, 5.65, 22.45], [10.22, 5.65, 22.47], [3.92, 5.66, 22.51], [7.08, 5.66, 22.54], [11.81, 3.53, 23.11], [2.33, 3.53, 23.13], [8.67, 3.52, 23.15], [5.49, 3.52, 23.18], [0.77, 1.38, 23.71], [10.24, 1.39, 23.74], [3.87, 1.4, 23.83], [7.08, 1.42, 23.92], [5.53, -0.12, 12.59]], "top_of_the_easiest_route_A": [[9.45, 1.68, 0.0], [4.4, 1.76, 0.13], [6.96, 1.77, 0.29], [11.81, 4.15, 1.01], [2.4, 4.18, 1.03], [8.64, 4.18, 1.04], [5.54, 4.22, 1.05], [0.78, 6.44, 1.41], [10.29, 6.4, 1.43], [3.93, 6.38, 1.48], [7.13, 6.35, 1.51], [11.78, 6.35, 24.68], [2.38, 6.38, 24.72], [8.61, 6.4, 24.76], [5.52, 6.44, 24.79], [0.76, 4.22, 25.15], [10.26, 4.18, 25.15], [3.9, 4.18, 25.16], [7.09, 4.15, 25.18], [11.94, 1.77, 25.9], [1.9, 1.76, 26.06], [11.81, 1.43, 2.27], [2.42, 1.42, 2.36], [8.66, 1.41, 2.45], [5.53, 1.4, 2.48], [0.81, 3.54, 3.02], [10.24, 3.55, 3.04], [3.97, 3.55, 3.06], [7.1, 3.54, 3.08], [11.83, 5.69, 3.66], [2.37, 5.68, 3.68], [8.69, 5.68, 3.71], [5.53, 5.67, 3.72], [0.8, 0.72, 4.39], [10.27, 0.72, 4.42], [3.94, 0.72, 4.43], [7.11, 0.72, 4.45], [11.83, 2.86, 5.11], [2.37, 2.86, 5.12], [8.68, 2.86, 5.16], [5.53, 2.86, 5.17], [0.8, 4.97, 5.8], [10.26, 4.97, 5.82], [3.95, 4.97, 5.82], [7.11, 4.97, 5.84], [11.83, 7.08, 6.51], [2.36, 0.04, 6.51], [8.69, 7.08, 6.55], [5.53, 0.04, 6.54], [0.8, 2.15, 7.22], [10.26, 2.16, 7.23], [3.94, 2.14, 7.23], [7.1, 2.15, 7.25], [11.83, 4.26, 7.91], [2.37, 4.25, 7.9], [8.68, 4.27, 7.95], [5.52, 4.26, 7.92], [0.79, 6.39, 8.62], [10.25, 6.4, 8.64], [3.94, 6.4, 8.62], [7.12, 6.39, 8.66], [11.83, 1.45, 9.34], [2.36, 1.44, 9.35], [8.69, 1.44, 9.35], [5.52, 1.44, 9.36], [0.81, 3.56, 10.02], [10.24, 3.63, 10.02], [3.94, 3.56, 10.0], [7.07, 3.58, 10.03], [11.91, 5.7, 10.7], [2.38, 5.7, 10.61], [8.6, 5.68, 10.74], [5.49, 5.7, 10.63], [0.77, 0.71, 11.62], [10.26, 0.86, 11.38], [3.91, 0.73, 11.6], [7.04, 0.7, 11.54], [11.84, 2.93, 12.05], [2.38, 2.9, 12.06], [8.59, 2.83, 12.03], [5.47, 2.89, 12.06], [1.39, 5.38, 13.01], [11.53, 5.22, 13.31], [3.93, 5.31, 12.79], [8.86, 4.85, 13.56], [6.43, 5.35, 13.04], [0.75, 2.87, 14.14], [10.24, 2.73, 14.17], [3.92, 2.91, 14.12], [7.08, 2.74, 14.16], [11.91, 0.66, 14.7], [2.41, 0.61, 14.5], [8.59, 0.68, 14.71], [5.45, 0.59, 14.51], [0.76, 5.62, 15.52], [10.25, 5.62, 15.66], [3.93, 5.6, 15.38], [7.1, 5.59, 15.55], [11.79, 3.5, 16.19], [2.35, 3.5, 16.15], [8.66, 3.46, 16.22], [5.51, 3.48, 16.16], [0.78, 1.36, 16.8], [10.22, 1.36, 16.86], [3.93, 1.35, 16.78], [7.07, 1.34, 16.85], [11.82, 6.33, 17.58], [2.37, 6.33, 17.52], [8.64, 6.31, 17.6], [5.49, 6.32, 17.54], [0.79, 4.19, 18.26], [10.22, 4.18, 18.3], [3.93, 4.19, 18.24], [7.07, 4.18, 18.29], [11.8, 2.09, 18.96], [2.36, 2.09, 18.93], [8.64, 2.07, 18.98], [5.49, 2.08, 18.95], [0.79, -0.02, 19.64], [10.22, 7.02, 19.68], [3.93, -0.02, 19.64], [7.06, 7.02, 19.69], [11.81, 4.92, 20.37], [2.36, 4.92, 20.35], [8.64, 4.91, 20.39], [5.5, 4.92, 20.38], [0.78, 2.82, 21.02], [10.22, 2.81, 21.06], [3.92, 2.81, 21.04], [7.06, 2.81, 21.09], [11.8, 0.68, 21.75], [2.36, 0.68, 21.75], [8.63, 0.67, 21.79], [5.5, 0.68, 21.79], [0.78, 5.64, 22.46], [10.22, 5.64, 22.49], [3.93, 5.65, 22.49], [7.06, 5.65, 22.53], [11.82, 3.51, 23.12], [2.33, 3.52, 23.13], [8.66, 3.51, 23.16], [5.49, 3.52, 23.17], [0.77, 1.38, 23.72], [10.24, 1.38, 23.75], [3.87, 1.4, 23.82], [7.08, 1.41, 23.92], [9.8, 6.6, 12.94]]}, "run_times": ["search for forms and paths on the learned potential PET-MAD, 17 runs (127 to 147 atoms): 2 to 1,085 s each on 8 vCPUs (AMD EPYC, Intel Xeon).", "search for forms and paths on the learned potential PET-MAD, 2 runs (145 to 147 atoms): 6,627 to 8,016 s each on 16 vCPUs (AMD EPYC).", "r²SCAN relaxations of forms, paths and saddles in the DFT code, 61 runs (128 to 147 atoms): 167 to 2,870 s each on 16 vCPUs (AMD EPYC, Intel Xeon).", "r²SCAN single point, with a search for lower electronic states, in the DFT code, 22 runs (146 to 147 atoms): 53 to 74 s each on one H100.", "PBEsol stresses of the perfect crystal, for its lattice, in the DFT code (1 atoms): 5 s on 16 vCPUs (AMD EPYC).", "PBEsol single point, with a search for lower electronic states, in the DFT code, 6 runs (146 to 147 atoms): 30 to 35 s each on one H100.", "RPBE stresses of the perfect crystal, for its lattice, in the DFT code (1 atoms): 4 s on 16 vCPUs (AMD EPYC).", "RPBE single point, with a search for lower electronic states, in the DFT code, 6 runs (146 to 147 atoms): 29 to 36 s each on one H100.", "PBEsol single point, with a search for lower electronic states, in the DFT code, 4 runs (128 to 146 atoms): 27 to 32 s each on one H200.", "RPBE single point, with a search for lower electronic states, in the DFT code, 4 runs (128 to 146 atoms): 16 to 25 s each on one H200.", "r²SCAN single point, with a search for lower electronic states, in the DFT code, 3 runs (128 to 129 atoms): 37 to 40 s each on one H200.", "r²SCAN relaxations of forms, paths and saddles in the DFT code, in which at least one calculation stopped for want of memory, 5 runs: 123 to 433 s each on 8 vCPUs (AMD EPYC).", "r²SCAN relaxations of forms, paths and saddles in the DFT code (129 atoms): 398 s on 32 vCPUs (AMD EPYC).", "r²SCAN single point, with a search for lower electronic states, in the DFT code (128 atoms): 310 s on 16 vCPUs (AMD EPYC).", "PBEsol single point, with a search for lower electronic states, in the DFT code (128 atoms): 219 s on 16 vCPUs (AMD EPYC).", "RPBE single point, with a search for lower electronic states, in the DFT code (128 atoms): 174 s on 16 vCPUs (AMD EPYC)."]}